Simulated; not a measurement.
{"material": "Fm-3m NbN(100) on Cmcm InI(010)", "family": "metals on semiconductors and insulators", "design": {"substrate": "InI", "film": "NbN", "fit": 1}, "method": "One abrupt interface between two stoichiometric slabs in vacuum, at 0 K, with the film strained to the substrate. Indices are on the axes of each space group's standard setting. Each crystal was relaxed beforehand in r²SCAN+rVV10 in VASP. The learned potential PET-MAD ranked its faces and endings, and with D3 chose the arrangement, and but for magnetic metals and some other magnets set the film's thinning and inner displacements and each slab's far face, which DFT holds as they are. r²SCAN+rVV10 in our DFT code (PAW, 480 eV, dipole correction) relaxed up to 6 Å on each side of the interface, and the same atoms of each slab alone, for up to three pairs of endings. The values are those of the pair with the highest work of separation less the cost of its two cuts, which is the potential's less what the bare slabs gain in DFT. Band edges are those of the unstrained bulk crystals in HSE06, plus any spin–orbit shift from r²SCAN in VASP, lined up by the atoms' potentials in each slab's middle, and followed to the interface along any field there.", "check_against_measurements": {"summary": "The barriers were compared with published measurements on 249 pairs, whatever face was measured and with a pair's two barriers related by its measured gap, and were 0.45 eV off for electrons and 0.53 for holes (root mean square), with the largest misses on wide gaps. Their differences between two substrates under one metal beat predicting none, though for electrons only narrowly without the gaps of over 5 eV, but those between two metals on one substrate didn't: they were 0.44 eV off against 0.38, though 70% of those measured at 0.2 eV or more had the right sign. The works were compared with those of 62 pairs, mostly from liquid drops on ceramics or glass and then raised by 28% (the median by which the solid metals' calculated surface energies exceed their liquids' measured surface tensions), and were 0.76 J/m² too high on average, most of all on nitrides, SiC and diamond, and their differences were worse than predicting none (1.04 against 0.54 J/m²). The dipole is unchecked. Where two metals' barriers were calculated to differ by 0.65 eV or more, the measured difference was typically a third of that, so a ranking of metals is the calculation's, and may not hold in real contacts. The 25 electron barriers that were calculated at 0.6 eV or less, with 1.5 eV or more for holes, were 0.5 eV too low on average. About a fifth of the library was added after this comparison: most of its magnets, ordered alloys and semimetals, every crystal of over 24 atoms, and those with Pr, Nd or a noble gas. Eleven electron barriers with those metals, seven of them Cr's, were then 0.77 eV off, or 0.43 without Cr on BN, which was 2.2 eV too low. Three more were stopped unfinished.", "properties": {"electron barrier": {"bar": "missed, with an error in a change of substrate of 0.63 eV, against a bar of 0.40 and 1.31 for predicting no change", "least_change_taken_as_resolved": "0.65 eV"}, "hole barrier": {"bar": "missed, with an error in a change of substrate of 0.80 eV, against a bar of 0.40 and 1.71 for predicting no change", "least_change_taken_as_resolved": "0.8 eV"}}, "failed": {"a barrier's change between two metals on one substrate": "an error of 0.44 eV, against a bar of 0.40 and 0.38 for predicting no change", "work of separation": "an error in a change of 1.04 J/m², against a bar of 0.45 and 0.54 for predicting no change"}}, "known_limit": "Against measurements of liquid metals on crystals with a gap, this method's works of separation did worse than predicting no change. They are those of ideal, clean faces, and can be many times the measured ones, above all on diamond, SiC and nitrides. Our DFT code often warns that a k-mesh, which is shifted off Γ, lacks the crystal's symmetry. For 107 bulk crystals with that warning, the HSE06 gaps were within 0.1 eV of VASP's. Its effect on the slabs is untested.", "warnings": ["Nothing tests how far the two crystals would react in time, or whether this interface could be grown. Other faces, endings or oxygen contents can give very different values."], "caution": "Some of these results are doubtful; see the notes after them.", "substrate": {"formula": "InI", "space_group": "Cmcm", "lattice_lengths_A": [4.852, 12.628, 4.711], "face": "(010)", "cells_in_the_ending": 1, "outer_planes_before_relaxing": "In, I at 0.6 Å", "on_the_relaxed_bare_face": "each element's outermost atom lies at a depth of 0.0 Å for In and 0.6 Å for I", "hse06_gap_eV": 1.42, "r2scan_rvv10_gap_without_spin_orbit_coupling_eV": 1.26, "spin_orbit_coupling_included": true, "bare_ionisation_energy_eV": 4.69, "bare_electron_affinity_eV": 3.28}, "film": {"formula": "NbN", "space_group": "Fm-3m", "lattice_lengths_A": [4.404, 4.404, 4.404], "face": "(100)", "cells_in_the_ending": 1, "outer_planes_before_relaxing": "NbN, NbN at 2.2 Å", "on_the_relaxed_bare_face": "each element's outermost atom lies at a depth of 0.0 Å for N and 0.4 Å for Nb", "note": "The lattice lengths are the unstrained crystal's, and the bare levels the strained film's.", "bare_work_function_eV": 3.2}, "fit": "5 cells of NbN(100) on 2 of InI(010), with [031] along [101], in 45.7 Å² and 92 atoms; the film is strained by −1.5% and −4.3% in the plane and +1.3% along its normal", "values": {"electron_barrier_eV": -0.12, "hole_barrier_eV": 1.54, "work_of_separation_J_per_m2": 0.62, "shortest_distance_across_A": 3.07, "interface_dipole_eV": 0.05}, "standard_errors": {"electron_barrier_eV": 0.2, "hole_barrier_eV": 0.2, "interface_dipole_eV": 0.2}, "definitions": {"electron_barrier_eV": "The substrate's conduction edge less the Fermi level.", "hole_barrier_eV": "The Fermi level less the substrate's valence edge.", "work_of_separation_J_per_m2": "The energy to part the interface into two relaxed slabs, with the film still strained.", "shortest_distance_across_A": "The shortest distance between an atom of the substrate and one of the film.", "interface_dipole_eV": "How far joining raises the film's levels against the substrate's, from where a common vacuum level puts them.", "standard_errors": "Rough allowances for tied endings, a field in a slab, charge in r²SCAN's bands or a semimetal's gap on the k-mesh. They aren't statistical, and leave out the method's own error."}, "search": ["the learned potential PET-MAD, with D3's dispersion, relaxed 32 placings, and has a work of separation of 0.66 J/m² for this one", "InI ends, before relaxing and in one cell of its face, in In, I at 0.6 Å", "NbN ends, before relaxing and in one cell of its face, in NbN, NbN at 2.2 Å"], "other_endings": [], "bonding": "shortest distance across 3.07 Å (N–In, the film's atom first); contacts within 1.17 times their covalent radii and 0.7 Å of both atoms' shortest: Nb–In 4.4 per nm² at 3.10–3.11 Å, Nb–I 4.4 per nm² at 3.37–3.41 Å", "structure": {"cell_A": [[4.711, 4.852, 0.0], [-4.711, 4.852, 0.0], [0.0, 0.0, 50.4]], "symbols": "In I I In In I I In In I I In In I I In In I I In In I I In In I I In In I I In Nb N Nb N Nb N Nb N Nb N Nb N Nb N Nb N Nb N Nb N Nb N Nb N Nb N Nb N Nb N Nb N Nb N Nb N Nb N Nb N Nb N Nb N Nb N Nb N Nb N Nb N Nb N Nb N Nb N Nb N", "substrate_atoms": 32, "positions_from_the_learned_potential_A": [[1.19, 4.85, 6.75], [-1.17, 7.28, 7.32], [-3.53, 4.85, 9.96], [-1.18, 7.27, 10.54], [1.18, 2.43, 13.05], [3.53, 4.85, 13.64], [1.18, 2.43, 16.26], [-1.18, 4.85, 16.85], [1.18, 4.85, 19.37], [-1.18, 7.28, 19.96], [-3.53, 4.85, 22.58], [-1.18, 7.28, 23.16], [1.18, 2.56, 25.61], [3.73, 4.88, 26.24], [1.19, 2.87, 28.93], [-1.51, 4.77, 29.33], [-3.52, 4.85, 6.75], [-1.17, 2.43, 7.32], [1.18, 4.85, 9.96], [-1.18, 2.42, 10.54], [1.18, 7.28, 13.05], [-1.18, 4.85, 13.64], [1.18, 7.28, 16.26], [3.53, 4.85, 16.85], [-3.53, 4.85, 19.37], [-1.18, 2.43, 19.96], [1.18, 4.85, 22.58], [-1.18, 2.43, 23.16], [1.17, 7.18, 25.6], [-1.39, 4.86, 26.24], [1.13, 6.85, 29.0], [3.82, 4.96, 29.33], [2.53, 4.41, 43.34], [1.59, 6.36, 43.65], [1.59, 6.36, 41.41], [2.53, 4.42, 41.18], [2.53, 4.42, 39.0], [1.59, 6.36, 39.0], [1.58, 6.4, 36.9], [2.51, 4.45, 36.63], [2.52, 4.45, 34.33], [1.58, 6.38, 34.59], [1.57, 6.4, 32.36], [2.51, 4.44, 32.11], [0.65, 8.3, 43.34], [-0.29, 0.53, 43.65], [-0.29, 0.54, 41.41], [0.65, 8.3, 41.18], [0.64, 8.3, 39.0], [-0.3, 0.54, 39.0], [-0.32, 0.58, 36.9], [0.63, 8.34, 36.64], [0.64, 8.32, 34.35], [-0.31, 0.56, 34.59], [-0.32, 0.55, 32.37], [0.64, 8.33, 32.14], [-3.12, 6.36, 43.34], [0.65, 3.45, 43.65], [0.65, 3.45, 41.41], [-3.12, 6.36, 41.18], [-3.12, 6.36, 39.0], [0.64, 3.45, 39.0], [0.64, 3.46, 36.9], [-3.13, 6.37, 36.64], [-3.13, 6.37, 34.35], [0.64, 3.46, 34.59], [0.66, 3.45, 32.37], [-3.13, 6.37, 32.13], [-0.29, 5.39, 43.34], [-1.23, 7.33, 43.65], [-1.24, 7.33, 41.41], [-0.29, 5.39, 41.18], [-0.3, 5.39, 39.0], [-1.24, 7.33, 39.0], [-1.25, 7.36, 36.9], [-0.3, 5.41, 36.63], [-0.3, 5.4, 34.34], [-1.24, 7.35, 34.61], [-1.24, 7.35, 32.42], [-0.28, 5.41, 32.12], [-1.23, 2.47, 43.34], [-2.18, 4.42, 43.65], [-2.18, 4.42, 41.41], [-1.24, 2.48, 41.18], [-1.24, 2.48, 39.0], [-2.18, 4.42, 39.0], [-2.18, 4.43, 36.9], [-1.25, 2.51, 36.62], [-1.25, 2.5, 34.32], [-2.19, 4.43, 34.59], [-2.17, 4.45, 32.37], [-1.24, 2.5, 32.09]], "relaxed_positions_A": [[1.19, 4.85, 6.75], [-1.17, 7.28, 7.32], [-3.53, 4.85, 9.96], [-1.18, 7.27, 10.54], [1.18, 2.43, 13.05], [3.53, 4.85, 13.64], [1.18, 2.43, 16.26], [-1.18, 4.85, 16.85], [1.18, 4.85, 19.37], [-1.18, 7.28, 19.96], [-3.53, 4.85, 22.58], [-1.18, 7.28, 23.16], [1.17, 2.55, 25.65], [3.69, 4.89, 26.24], [1.2, 2.88, 29.02], [-1.47, 4.87, 29.35], [-3.52, 4.85, 6.75], [-1.17, 2.43, 7.32], [1.18, 4.85, 9.96], [-1.18, 2.42, 10.54], [1.18, 7.28, 13.05], [-1.18, 4.85, 13.64], [1.18, 7.28, 16.26], [3.53, 4.85, 16.85], [-3.53, 4.85, 19.37], [-1.18, 2.43, 19.96], [1.18, 4.85, 22.58], [-1.18, 2.43, 23.16], [1.17, 7.2, 25.65], [-1.36, 4.86, 26.24], [1.1, 6.89, 29.05], [3.76, 4.92, 29.35], [2.53, 4.42, 43.42], [1.59, 6.36, 43.72], [1.59, 6.37, 41.48], [2.53, 4.43, 41.26], [2.53, 4.43, 39.08], [1.59, 6.37, 39.08], [1.6, 6.37, 36.98], [2.53, 4.42, 36.65], [2.56, 4.41, 34.36], [1.6, 6.32, 34.56], [1.58, 6.43, 32.34], [2.5, 4.43, 32.11], [0.65, 8.3, 43.42], [-0.29, 0.54, 43.72], [-0.29, 0.55, 41.48], [0.65, 8.31, 41.26], [0.65, 8.31, 39.08], [-0.3, 0.54, 39.08], [-0.31, 0.56, 36.98], [0.65, 8.32, 36.66], [0.66, 8.26, 34.36], [-0.27, 0.53, 34.54], [-0.34, 0.59, 32.35], [0.62, 8.36, 32.13], [-3.12, 6.36, 43.42], [0.65, 3.45, 43.72], [0.65, 3.46, 41.48], [-3.12, 6.37, 41.26], [-3.12, 6.37, 39.08], [0.64, 3.46, 39.08], [0.63, 3.46, 36.98], [-3.12, 6.37, 36.66], [-3.13, 6.42, 34.36], [0.63, 3.51, 34.55], [0.66, 3.39, 32.35], [-3.1, 6.32, 32.11], [-0.29, 5.39, 43.42], [-1.23, 7.33, 43.72], [-1.24, 7.34, 41.48], [-0.29, 5.4, 41.26], [-0.3, 5.4, 39.08], [-1.24, 7.34, 39.08], [-1.24, 7.34, 36.98], [-0.29, 5.41, 36.65], [-0.33, 5.43, 34.36], [-1.24, 7.35, 34.62], [-1.24, 7.34, 32.43], [-0.26, 5.4, 32.12], [-1.23, 2.48, 43.42], [-2.18, 4.42, 43.72], [-2.18, 4.43, 41.48], [-1.24, 2.49, 41.26], [-1.24, 2.49, 39.08], [-2.18, 4.43, 39.08], [-2.17, 4.41, 36.98], [-1.24, 2.49, 36.58], [-1.24, 2.48, 34.31], [-2.2, 4.44, 34.54], [-2.14, 4.39, 32.35], [-1.24, 2.49, 31.99]], "largest_force_eV_per_A": 0.047}, "notes_on_the_results": {"warnings": ["The Fermi level has reached r²SCAN's own conduction band, whose carriers hold it back, so the barriers are less sure. The edges are read just behind the relaxed atoms.", "A negative barrier's size isn't reliable, since the edges were corrected after the charge had settled, and the k-mesh misses the band's extremum. It means that there is little or no barrier, and that the other is about the gap."]}, "run_times": ["structure search with the learned potential PET-MAD and D3 (92 atoms): 104 s on 16 vCPUs (Intel Xeon).", "r²SCAN+rVV10 potentials and edges of a bulk crystal in our DFT code (4 atoms): 4 s on 16 vCPUs (AMD EPYC).", "HSE06 band edges of a bulk crystal in our DFT code (4 atoms): 8 s on 16 vCPUs (AMD EPYC).", "r²SCAN+rVV10 relaxation of a slab in our DFT code, 3 runs (32 to 92 atoms): 21 to 1,851 s each on 16 vCPUs (AMD EPYC, Intel Xeon).", "r²SCAN+rVV10 single point of a slab in our DFT code, 3 runs (32 to 92 atoms): 38 to 514 s each on 16 vCPUs (Intel Xeon)."]}